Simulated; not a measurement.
{"material": "Pm-3m ScF₃(100) on I4mm BaSrTi₂O₆(110) [perovskite (100)]", "family": "junctions of semiconductors and insulators", "design": {"substrate": "BaSrTi2O6", "film": "ScF3", "fit": 1}, "method": "One abrupt interface between two stoichiometric slabs in vacuum, at 0 K, with the film strained to the substrate. Indices are on the axes of each space group's standard setting. Each crystal was relaxed beforehand in r²SCAN+rVV10 in VASP. The learned potential PET-MAD ranked its faces and endings, and with D3 chose the arrangement, and but for magnetic metals and some other magnets set the film's thinning and inner displacements and each slab's far face, which DFT holds as they are. r²SCAN+rVV10 in our DFT code (PAW, 480 eV, dipole correction) relaxed up to 6 Å on each side of the interface, and the same atoms of each slab alone, for up to three pairs of endings. The values are those of the pair with the highest work of separation less the cost of its two cuts, which is the potential's less what the bare slabs gain in DFT. Band edges are those of the unstrained bulk crystals in HSE06, plus any spin–orbit shift from r²SCAN in VASP, lined up by the atoms' potentials in each slab's middle, and followed to the interface along any field there.", "check_against_measurements": {"summary": "The valence offsets were compared with published measurements on 103 pairs, whatever face was measured, and the conduction offsets on 40, many of them derived from measured gaps. They were 0.91 and 0.93 eV off (root mean square). Half of the valence offsets were within 0.38 eV, but 19 missed by over 1 eV, and the worst by 3.9 eV. Sorted afterwards, those with a face that is said to be made neutral by a partly filled plane, or with a warning of a field, did no better than predicting no change, and those with a gap of over 6 eV were about 1.2 eV off. The work and the dipole are unchecked. About a fifth of the library was added after this comparison: most of its magnets, ordered alloys and semimetals, every crystal of over 24 atoms, and those with Pr, Nd or a noble gas.", "properties": {"valence offset": {"bar": "missed, with a mean error in a change of 0.92 eV, against a bar of 0.35 and 1.76 for predicting no change", "least_change_taken_as_resolved": "0.95 eV"}, "conduction offset": {"bar": "missed, with a mean error in a change of 0.70 eV, against a bar of 0.35 and 1.42 for predicting no change", "least_change_taken_as_resolved": "0.95 eV"}}}, "known_limit": "Our DFT code often warns that a k-mesh, which is shifted off Γ, lacks the crystal's symmetry. For 107 bulk crystals with that warning, the HSE06 gaps were within 0.1 eV of VASP's. Its effect on the slabs is untested.", "warnings": ["BaSrTi₂O₆ is a small ordered cell, which stands for a crystal whose mixed atoms are usually disordered. Its gap and band edges may differ from a random one's by a few tenths of an eV.", "Nothing tests how far the two crystals would react in time, or whether this interface could be grown. Other faces, endings or oxygen contents can give very different values."], "caution": "Some of these results are doubtful; see the notes after them.", "substrate": {"formula": "BaSrTi2O6", "space_group": "I4mm", "lattice_lengths_A": [5.577, 5.577, 7.928], "face": "(110)", "cells_in_the_ending": 1, "outer_planes_before_relaxing": "BaSrO₂, Ti₂O₄ at 2.0 Å", "on_the_relaxed_bare_face": "each element's outermost atom lies at a depth of 0.0 Å for Ba, 0.0 Å for O, 0.3 Å for Sr and 1.9 Å for Ti", "hse06_gap_eV": 3.31, "r2scan_rvv10_gap_without_spin_orbit_coupling_eV": 2.23, "spin_orbit_coupling_included": true, "bare_ionisation_energy_eV": 4.17, "bare_electron_affinity_eV": 0.87}, "film": {"formula": "ScF3", "space_group": "Pm-3m", "lattice_lengths_A": [4.032, 4.032, 4.032], "face": "(100)", "cells_in_the_ending": 2, "outer_planes_before_relaxing": "F, Sc₂F₄ at 2.0 Å", "on_the_relaxed_bare_face": "each element's outermost atom lies at a depth of 0.0 Å for F and 1.8 Å for Sc", "note": "The lattice lengths are the unstrained crystal's, and the bare levels the strained film's.", "hse06_gap_eV": 8.79, "r2scan_rvv10_gap_without_spin_orbit_coupling_eV": 6.98, "spin_orbit_coupling_included": false, "bare_ionisation_energy_eV": 12.12, "bare_electron_affinity_eV": 3.32}, "fit": "2 cells of ScF₃(100) on 1 of BaSrTi₂O₆(110), with [01-1] along [1-11], in 31.3 Å² and 90 atoms; the film is strained by −1.7% and −2.2% in the plane and +0.4% along its normal", "values": {"valence_offset_eV": -3.62, "conduction_offset_eV": 1.87, "work_of_separation_J_per_m2": 1.54, "shortest_distance_across_A": 2.21, "interface_dipole_eV": 4.33, "alignment": "straddling (type I), with the lower conduction edge in BaSrTi₂O₆ and the higher valence edge in BaSrTi₂O₆"}, "standard_errors": {}, "definitions": {"valence_offset_eV": "The film's valence edge less the substrate's.", "conduction_offset_eV": "The film's conduction edge less the substrate's.", "work_of_separation_J_per_m2": "The energy to part the interface into two relaxed slabs, with the film still strained.", "shortest_distance_across_A": "The shortest distance between an atom of the substrate and one of the film.", "interface_dipole_eV": "How far joining raises the film's levels against the substrate's, from where a common vacuum level puts them."}, "search": ["the learned potential PET-MAD, with D3's dispersion, relaxed 32 placings of 2 pairs of endings, and has a work of separation of 1.56 J/m² for this one", "BaSrTi₂O₆ ends, before relaxing and in one cell of its face, in BaSrO₂, Ti₂O₄ at 2.0 Å", "ScF₃(100) is made neutral by a partly filled outer plane, and ends, before relaxing and in 2 cells of its face, in F, Sc₂F₄ at 2.0 Å", "BaSrTi₂O₆'s indices are on its ordered cell's axes, and its (110) is the (100) face of its parent perovskite"], "other_endings": ["in the same DFT with BaSrTi₂O₆ ending in Ti₂O₄, BaSrO₂ at 2.0 Å, which ranks 0.30 J/m² behind: valence offset −2.74 eV, conduction offset +2.75 eV, dipole +2.06 eV and work of separation 1.24 J/m², with a bare ionisation energy of 7.32 eV for BaSrTi₂O₆ and F–Ti nearest across (its joined cell's furthest atom, of F, moved 2.41 Å; less sure, for a rearranged joined cell)"], "bonding": "shortest distance across 2.21 Å (Sc–O, the film's atom first); contacts within 1.17 times their covalent radii and 0.7 Å of both atoms' shortest: Sc–O 6.4 per nm² at 2.21 Å, F–Sr 12.8 per nm² at 2.32–2.84 Å, F–Ba 12.8 per nm² at 2.79–2.91 Å", "structure": {"cell_A": [[5.592, 0.0, 0.0], [-0.029, 5.591, 0.0], [0.0, 0.0, 51.2]], "symbols": "O Ti Ti O O O Ba Sr O O O Ti Ti O O O Ba Sr O O O Ti Ti O O O Ba Sr O O O Ti Ti O O O Ba Sr O O O Ti Ti O O O Ba Sr O O F Sc F F Sc F F F F Sc F F Sc F F F F Sc F F Sc F F F F Sc F F Sc F F F F Sc F F Sc F F F", "substrate_atoms": 50, "positions_from_the_learned_potential_A": [[1.27, 4.21, 6.58], [2.86, 0.03, 6.7], [0.06, 2.83, 6.7], [4.03, 4.24, 6.6], [1.28, 1.48, 6.59], [4.05, 1.43, 6.59], [5.58, 0.03, 8.5], [2.8, 2.83, 8.42], [5.5, 2.84, 8.56], [2.73, 0.04, 8.56], [4.1, 1.44, 10.52], [0.03, 2.81, 10.55], [2.85, 0.02, 10.55], [1.3, 1.45, 10.54], [4.09, 4.26, 10.53], [1.29, 4.23, 10.54], [2.76, 2.82, 12.5], [5.58, 0.01, 12.5], [2.74, 0.05, 12.5], [5.53, 2.85, 12.5], [1.32, 4.25, 14.46], [2.77, 5.59, 14.47], [-0.01, 2.79, 14.47], [4.11, 4.25, 14.47], [1.33, 1.46, 14.47], [4.13, 1.45, 14.47], [5.57, 0.02, 16.44], [2.77, 2.8, 16.44], [5.52, 2.84, 16.44], [2.75, 0.06, 16.44], [4.13, 1.45, 18.41], [-0.01, 2.79, 18.41], [2.77, 5.59, 18.41], [1.33, 1.46, 18.41], [4.11, 4.25, 18.41], [1.32, 4.25, 18.42], [2.77, 2.82, 20.35], [0.0, 0.02, 20.37], [2.71, 0.03, 20.36], [5.54, 2.87, 20.36], [1.32, 4.23, 22.39], [2.8, 5.59, 22.37], [0.03, 2.81, 22.38], [4.11, 4.24, 22.34], [1.34, 1.45, 22.34], [4.17, 1.39, 22.26], [5.54, 0.06, 24.28], [2.9, 2.7, 24.1], [5.4, 2.79, 24.29], [2.79, 0.18, 24.29], [3.09, 5.46, 44.62], [3.0, 5.36, 42.8], [4.21, 1.44, 42.61], [1.34, 0.96, 42.72], [0.22, 2.56, 42.47], [1.8, 3.7, 42.8], [4.66, 4.15, 42.68], [2.98, 5.34, 40.59], [0.28, 2.58, 40.56], [3.01, 5.35, 38.56], [4.43, 1.16, 38.56], [1.63, 1.16, 38.56], [0.23, 2.56, 38.56], [1.62, 3.96, 38.56], [4.42, 3.96, 38.56], [3.01, 5.35, 36.54], [0.23, 2.56, 36.54], [3.01, 5.35, 34.51], [4.43, 1.16, 34.51], [1.63, 1.16, 34.51], [0.23, 2.56, 34.51], [1.62, 3.96, 34.51], [4.42, 3.96, 34.51], [3.01, 5.35, 32.49], [0.23, 2.56, 32.49], [3.01, 5.35, 30.46], [4.43, 1.16, 30.46], [1.63, 1.16, 30.46], [0.23, 2.56, 30.46], [1.62, 3.96, 30.46], [4.42, 3.96, 30.46], [3.09, 5.44, 28.42], [0.14, 2.48, 28.42], [2.54, 5.56, 26.52], [4.1, 1.49, 26.36], [1.38, 1.54, 26.2], [0.02, 3.03, 26.53], [0.68, 4.89, 27.38], [4.03, 4.2, 26.19], [1.64, 3.93, 25.62]], "relaxed_positions_A": [[1.27, 4.21, 6.58], [2.86, 0.03, 6.7], [0.06, 2.83, 6.7], [4.03, 4.24, 6.6], [1.28, 1.48, 6.59], [4.05, 1.43, 6.59], [5.58, 0.03, 8.5], [2.8, 2.83, 8.42], [5.5, 2.84, 8.56], [2.73, 0.04, 8.56], [4.1, 1.44, 10.52], [0.03, 2.81, 10.55], [2.85, 0.02, 10.55], [1.3, 1.45, 10.54], [4.09, 4.26, 10.53], [1.29, 4.23, 10.54], [2.76, 2.82, 12.5], [5.58, 0.01, 12.5], [2.74, 0.05, 12.5], [5.53, 2.85, 12.5], [1.32, 4.25, 14.46], [2.77, 5.59, 14.47], [-0.01, 2.79, 14.47], [4.11, 4.25, 14.47], [1.33, 1.46, 14.47], [4.13, 1.45, 14.47], [5.57, 0.02, 16.44], [2.77, 2.8, 16.44], [5.52, 2.84, 16.44], [2.75, 0.06, 16.44], [4.13, 1.45, 18.41], [-0.01, 2.79, 18.41], [2.77, 5.59, 18.41], [1.33, 1.46, 18.41], [4.11, 4.25, 18.41], [1.32, 4.25, 18.42], [2.77, 2.82, 20.35], [-0.0, 0.01, 20.36], [2.71, 0.03, 20.38], [5.54, 2.88, 20.38], [1.33, 4.23, 22.4], [2.78, 5.58, 22.37], [0.02, 2.8, 22.37], [4.11, 4.24, 22.35], [1.34, 1.45, 22.35], [4.17, 1.4, 22.27], [5.54, 0.06, 24.28], [2.89, 2.69, 24.09], [5.4, 2.79, 24.31], [2.8, 0.18, 24.31], [3.08, 5.46, 44.59], [3.0, 5.36, 42.77], [4.2, 1.44, 42.58], [1.34, 0.96, 42.69], [0.22, 2.56, 42.45], [1.79, 3.7, 42.77], [4.65, 4.15, 42.66], [2.98, 5.34, 40.57], [0.28, 2.59, 40.53], [3.01, 5.36, 38.53], [4.43, 1.16, 38.53], [1.63, 1.16, 38.53], [0.22, 2.56, 38.53], [1.62, 3.96, 38.53], [4.41, 3.96, 38.53], [3.01, 5.36, 36.51], [0.22, 2.56, 36.51], [3.01, 5.36, 34.49], [4.43, 1.16, 34.49], [1.63, 1.16, 34.49], [0.22, 2.56, 34.49], [1.62, 3.96, 34.49], [4.41, 3.96, 34.49], [3.01, 5.36, 32.46], [0.22, 2.56, 32.46], [3.01, 5.36, 30.44], [4.43, 1.16, 30.44], [1.63, 1.16, 30.44], [0.22, 2.56, 30.44], [1.62, 3.96, 30.44], [4.41, 3.96, 30.44], [3.09, 5.44, 28.42], [0.14, 2.47, 28.42], [2.55, 5.56, 26.5], [4.09, 1.49, 26.37], [1.39, 1.54, 26.2], [0.02, 3.02, 26.5], [0.68, 4.88, 27.37], [4.04, 4.2, 26.2], [1.65, 3.92, 25.61]], "largest_force_eV_per_A": 0.053}, "notes_on_the_results": {"warnings": ["In the slab of ScF₃, the elements' potentials have shifted from the bulk's by amounts that differ by 0.44 eV, and their mean places its edges.", "ScF₃'s bare levels, and so the dipole, are those of its partly filled plane, and may be far from a real surface's. So may the line-up, where the crystals hardly bond.", "The joined cell has rearranged, moving an atom of F in ScF₃ by 2.3 Å, and another search could end elsewhere."]}, "run_times": ["structure search with the learned potential PET-MAD and D3 (90 atoms): 261 s on 16 vCPUs (Intel Xeon).", "r²SCAN+rVV10 potentials and edges of a bulk crystal in our DFT code, 2 runs (4 to 10 atoms): 6 to 10 s each on 16 vCPUs (AMD EPYC).", "HSE06 band edges of a bulk crystal in our DFT code, 2 runs (4 to 10 atoms): 5 to 11 s each on 16 vCPUs (AMD EPYC).", "r²SCAN+rVV10 relaxation of a slab in our DFT code, 5 runs (40 to 90 atoms): 49 to 380 s each on 16 vCPUs (AMD EPYC, Intel Xeon).", "r²SCAN+rVV10 single point of a slab in our DFT code, 5 runs (40 to 90 atoms): 22 to 105 s each on 16 vCPUs (AMD EPYC)."]}